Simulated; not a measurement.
{"material": "amorphous Ge₃₀Sb₁₉Si₉Se₄₂", "family": "chalcogenide glasses", "design": {"Ge": 30, "As": 0, "Sb": 19, "Si": 9, "Ga": 0, "chalcogens": {"Se": 100}}, "nominal_atomic_percent": {"Ge": 30, "Sb": 19, "Si": 9, "Se": 42.0}, "method": "One small cell of this glass, which a learned potential quenched from the melt. r²SCAN-D3 in the DFT code relaxed the atoms without spin, in a cell whose volume the potential had set, and HSE06 was run on the result. A gap lies between a cell's highest filled and lowest empty levels at Γ. The gap without tail states leaves about four orbitals per hundred atoms out of each band. The formation energy is from the elements' crystals, with no correction. The quench is many orders of magnitude faster than any real melt's, and the glass has no hydrogen or pores, so a deposited film may be denser or lighter. This composition may crystallise or unmix when it is really melted. In tests r²SCAN-D3 lowered the potential's resting cells by 20 to 75 meV/atom, so the potential's structures are approximate.", "check_against_measurements": "None of these values has been checked against measurements.", "atoms_in_the_cell": {"Ge": 24, "Sb": 14, "Se": 33, "Si": 7}, "shows_crystalline_order": false, "formation_energy_ev_per_atom": -0.111, "r2scan_gap_ev": 0.517, "r2scan_gap_without_tail_states_ev": 1.257, "hse06_gap_ev": 0.836, "hse06_gap_without_tail_states_ev": 1.591, "relaxation": {"converged": true, "steps": 30, "energy_change_ev": -3.025, "largest_force_left_ev_per_angstrom": 0.031}, "structure_from_the_learned_potential": {"cubic_cell_side_angstrom": 13.135, "positions_angstrom": {"Ge": [[0.783, 12.315, 3.873], [1.717, 11.962, 7.834], [10.594, 7.571, 3.8], [7.93, 2.076, 6.253], [1.531, 0.481, 0.34], [1.999, 3.742, 12.863], [12.781, 10.528, 5.066], [9.371, 10.911, 1.249], [6.507, 9.924, 4.011], [10.784, 5.023, 6.236], [0.467, 5.132, 4.511], [1.183, 3.038, 3.298], [10.285, 8.655, 10.857], [6.813, 7.453, 11.872], [10.782, 9.172, 0.143], [8.872, 5.888, 12.495], [10.518, 11.617, 5.177], [4.022, 8.374, 1.271], [5.062, 10.659, 7.37], [12.8, 8.659, 3.464], [5.451, 12.263, 1.335], [7.172, 10.897, 13.102], [4.008, 0.924, 0.395], [0.096, 12.033, 1.555]], "Sb": [[6.384, 12.671, 3.83], [11.884, 9.101, 8.487], [0.219, 9.476, 0.868], [11.727, 12.239, 11.123], [3.486, 12.362, 4.395], [10.416, 0.93, 4.015], [2.936, 4.424, 9.038], [0.419, 9.985, 10.949], [2.567, 11.811, 10.347], [10.002, 7.631, 6.54], [9.608, 3.44, 0.479], [1.258, 9.502, 6.891], [4.286, 3.41, 1.213], [10.825, 13.133, 1.295]], "Se": [[9.187, 10.145, 3.612], [0.042, 5.017, 6.839], [6.607, 8.674, 0.95], [7.323, 3.616, 10.601], [8.053, 4.285, 5.017], [3.502, 10.808, 1.622], [7.584, 1.671, 0.61], [8.183, 0.229, 10.264], [9.839, 2.723, 7.889], [13.043, 1.37, 4.585], [4.458, 8.612, 8.648], [4.349, 5.047, 11.138], [4.73, 1.083, 11.21], [0.259, 2.568, 1.042], [5.743, 2.862, 7.248], [1.225, 6.014, 0.0], [7.272, 6.141, 8.326], [12.793, 0.036, 7.635], [4.951, 6.302, 5.659], [10.824, 2.654, 11.427], [9.421, 11.89, 7.353], [11.303, 5.06, 3.712], [7.963, 9.363, 10.723], [1.501, 6.516, 9.555], [3.46, 2.396, 3.489], [7.158, 9.405, 6.46], [1.508, 7.203, 3.945], [3.788, 9.885, 5.269], [10.173, 7.12, 1.173], [3.278, 0.301, 6.788], [3.638, 8.59, 11.927], [1.234, 2.779, 10.585], [10.374, 6.282, 10.659]], "Si": [[11.358, 11.659, 8.529], [6.497, 4.873, 6.563], [6.898, 1.584, 11.586], [0.894, 0.498, 11.173], [5.907, 7.617, 7.247], [9.105, 2.31, 9.984], [2.672, 6.588, 11.498]]}}, "structure_relaxed_by_dft": {"cubic_cell_side_angstrom": 13.135, "positions_angstrom": {"Ge": [[0.874, 12.234, 4.053], [1.788, 12.021, 7.984], [10.032, 7.372, 3.923], [7.339, 1.748, 5.992], [1.613, 0.374, 0.521], [2.126, 3.871, 13.102], [12.808, 10.433, 5.208], [9.356, 10.82, 0.922], [6.814, 9.917, 3.63], [11.014, 5.131, 7.237], [0.093, 4.884, 4.827], [0.942, 2.868, 3.537], [10.504, 8.515, 10.8], [6.935, 7.393, 11.538], [10.939, 9.063, 0.118], [9.023, 5.988, 12.311], [10.383, 11.199, 5.574], [4.241, 8.459, 1.084], [5.076, 10.401, 7.585], [12.407, 8.461, 3.678], [5.776, 12.211, 1.379], [7.177, 11.009, 12.676], [4.189, 0.926, 0.608], [0.085, 11.931, 1.767]], "Sb": [[6.782, 12.705, 3.896], [12.041, 9.554, 8.829], [0.24, 9.311, 1.244], [11.664, 12.634, 11.375], [3.552, 12.409, 4.497], [9.72, 0.276, 4.123], [2.648, 4.321, 9.203], [0.453, 10.372, 11.25], [2.717, 11.932, 10.461], [9.884, 8.713, 6.533], [9.76, 3.555, 0.178], [1.354, 9.502, 7.056], [4.305, 3.412, 1.513], [10.74, 13.035, 1.455]], "Se": [[9.274, 9.85, 3.184], [0.291, 4.117, 7.08], [6.72, 8.772, 0.601], [7.256, 4.001, 10.26], [7.551, 3.509, 4.209], [3.765, 10.834, 1.693], [7.551, 2.148, 0.426], [7.943, 0.619, 10.042], [9.815, 2.843, 7.532], [12.952, 1.137, 4.694], [4.821, 8.043, 8.397], [4.128, 5.003, 11.356], [4.631, 1.425, 11.361], [0.374, 2.525, 1.158], [5.388, 3.077, 6.943], [1.288, 6.09, 0.226], [7.738, 5.934, 7.253], [12.995, 0.255, 7.896], [5.162, 6.406, 4.929], [10.769, 2.785, 11.05], [9.576, 12.445, 7.577], [10.884, 4.751, 4.68], [8.254, 9.07, 10.266], [1.382, 6.501, 9.646], [3.301, 2.623, 3.792], [7.222, 9.48, 6.204], [1.099, 6.945, 4.278], [3.696, 9.936, 5.479], [10.377, 6.931, 1.034], [3.346, 0.309, 6.891], [3.533, 8.717, 11.785], [1.094, 2.898, 10.996], [10.721, 6.157, 10.587]], "Si": [[11.4, 12.06, 8.818], [6.435, 4.678, 5.77], [6.807, 2.059, 11.403], [0.963, 0.496, 11.328], [6.151, 7.445, 6.697], [8.987, 2.636, 9.615], [2.604, 6.714, 11.579]]}}, "run_times": ["a learned potential's quench at 0.5 K/ps in LAMMPS, 4 melts to a run, 4 runs (400 atoms): 5,969 to 9,394 s each on 4 vCPUs (AMD EPYC).", "a learned potential's quench of 6 small cells in LAMMPS (81 atoms): 335 s on 4 vCPUs (AMD EPYC).", "r²SCAN-D3 relaxation, 6 runs (78 to 84 atoms): 112 to 411 s each on 16 vCPUs (AMD EPYC, Intel Xeon).", "r²SCAN-D3 single point, 6 runs (78 to 84 atoms): 11 to 18 s each on 16 vCPUs (AMD EPYC).", "HSE06 single point, 6 runs (78 to 84 atoms): 24 to 44 s each on 16 vCPUs (AMD EPYC)."]}